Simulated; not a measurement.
{"material": "Pnnm RuSb₂(110) on P-4m2 InGaP₂(112) [zincblende (110)]", "family": "junctions of semiconductors and insulators", "design": {"substrate": "InGaP2", "film": "RuSb2", "fit": 1}, "method": "One abrupt interface between two stoichiometric slabs in vacuum, at 0 K, with the film strained to the substrate. Indices are on the axes of each space group's standard setting. Each crystal was relaxed beforehand in r²SCAN+rVV10 in VASP. The learned potential PET-MAD ranked its faces and endings, and with D3 chose the arrangement, and but for magnetic metals and some other magnets set the film's thinning and inner displacements and each slab's far face, which DFT holds as they are. r²SCAN+rVV10 in our DFT code (PAW, 480 eV, dipole correction) relaxed up to 6 Å on each side of the interface, and the same atoms of each slab alone, for up to three pairs of endings. The values are those of the pair with the highest work of separation less the cost of its two cuts, which is the potential's less what the bare slabs gain in DFT. Band edges are those of the unstrained bulk crystals in HSE06, plus any spin–orbit shift from r²SCAN in VASP, lined up by the atoms' potentials in each slab's middle, and followed to the interface along any field there.", "check_against_measurements": {"summary": "The valence offsets were compared with published measurements on 103 pairs, whatever face was measured, and the conduction offsets on 40, many of them derived from measured gaps. They were 0.91 and 0.93 eV off (root mean square). Half of the valence offsets were within 0.38 eV, but 19 missed by over 1 eV, and the worst by 3.9 eV. Sorted afterwards, those with a face that is said to be made neutral by a partly filled plane, or with a warning of a field, did no better than predicting no change, and those with a gap of over 6 eV were about 1.2 eV off. The work and the dipole are unchecked. About a fifth of the library was added after this comparison: most of its magnets, ordered alloys and semimetals, every crystal of over 24 atoms, and those with Pr, Nd or a noble gas.", "properties": {"valence offset": {"bar": "missed, with a mean error in a change of 0.92 eV, against a bar of 0.35 and 1.76 for predicting no change", "least_change_taken_as_resolved": "0.95 eV"}, "conduction offset": {"bar": "missed, with a mean error in a change of 0.70 eV, against a bar of 0.35 and 1.42 for predicting no change", "least_change_taken_as_resolved": "0.95 eV"}}}, "warnings": ["InGaP₂ is a small ordered cell, which stands for a crystal whose mixed atoms are usually disordered. Its gap and band edges may differ from a random one's by a few tenths of an eV.", "Nothing tests how far the two crystals would react in time, or whether this interface could be grown. Other faces, endings or oxygen contents can give very different values."], "caution": "Some of these results are doubtful; see the notes after them.", "substrate": {"formula": "InGaP2", "space_group": "P-4m2", "lattice_lengths_A": [3.985, 3.985, 5.709], "face": "(112)", "cells_in_the_ending": 1, "outer_planes_before_relaxing": "InGaP₂, InGaP₂ at 2.1 Å", "on_the_relaxed_bare_face": "each element's outermost atom lies at a depth of 0.0 Å for P, 0.7 Å for In and 0.8 Å for Ga", "hse06_gap_eV": 1.78, "r2scan_rvv10_gap_without_spin_orbit_coupling_eV": 1.39, "spin_orbit_coupling_included": true, "bare_ionisation_energy_eV": 5.56, "bare_electron_affinity_eV": 3.78}, "film": {"formula": "RuSb2", "space_group": "Pnnm", "lattice_lengths_A": [5.96, 6.696, 3.201], "face": "(110)", "cells_in_the_ending": 1, "outer_planes_before_relaxing": "Sb, Sb at 1.3 Å, Ru₂ at 2.0 Å, Sb at 2.8 Å", "on_the_relaxed_bare_face": "each element's outermost atom lies at a depth of 0.0 Å for Sb and 2.0 Å for Ru", "note": "The lattice lengths are the unstrained crystal's, and the bare levels the strained film's.", "hse06_gap_eV": 0.52, "r2scan_rvv10_gap_without_spin_orbit_coupling_eV": 0.17, "spin_orbit_coupling_included": true, "bare_ionisation_energy_eV": 5.0, "bare_electron_affinity_eV": 4.48}, "fit": "3 cells of RuSb₂(110) on 2 of InGaP₂(112), with [1-11] along [20-1], in 90.4 Å² and 178 atoms; the film is strained by +3.0% and +2.0% in the plane and −0.9% along its normal", "values": {"valence_offset_eV": 0.14, "conduction_offset_eV": -1.12, "work_of_separation_J_per_m2": 0.92, "shortest_distance_across_A": 2.49, "interface_dipole_eV": -0.43, "alignment": "between types I and II, as the two valence edges are nearly level"}, "standard_errors": {}, "definitions": {"valence_offset_eV": "The film's valence edge less the substrate's.", "conduction_offset_eV": "The film's conduction edge less the substrate's.", "work_of_separation_J_per_m2": "The energy to part the interface into two relaxed slabs, with the film still strained.", "shortest_distance_across_A": "The shortest distance between an atom of the substrate and one of the film.", "interface_dipole_eV": "How far joining raises the film's levels against the substrate's, from where a common vacuum level puts them."}, "search": ["the learned potential PET-MAD, with D3's dispersion, relaxed 32 placings, and has a work of separation of 0.96 J/m² for this one", "InGaP₂ ends, before relaxing and in one cell of its face, in InGaP₂, InGaP₂ at 2.1 Å", "RuSb₂ ends, before relaxing and in one cell of its face, in Sb, Sb at 1.3 Å, Ru₂ at 2.0 Å, Sb at 2.8 Å", "InGaP₂'s indices are on its ordered cell's axes, and its (112) is the (110) face of its parent zincblende"], "other_endings": [], "bonding": "shortest distance across 2.49 Å (Sb–P, the film's atom first); contacts within 1.17 times their covalent radii and 0.7 Å of both atoms' shortest: Sb–P 3.3 per nm² at 2.49–2.87 Å, Ru–P 1.1 per nm² at 2.63 Å, Sb–Ga 2.2 per nm² at 2.69–2.71 Å, Sb–In 2.2 per nm² at 2.69–3.03 Å, Ru–In 1.1 per nm² at 2.76 Å", "structure": {"cell_A": [[5.635, 8.022, 0.0], [-5.635, 8.022, 0.0], [0.0, 0.0, 57.6]], "symbols": "P In Ga P P In Ga P P In Ga P P In Ga P P In Ga P P In Ga P P In Ga P P In Ga P P In Ga P P In Ga P P In Ga P P In Ga P P In Ga P P In Ga P P In Ga P P In Ga P P In Ga P P In Ga P P In Ga P P In Ga P P In Ga P P In Ga P Sb Sb Ru Ru Sb Sb Sb Sb Ru Ru Sb Sb Sb Sb Ru Ru Sb Sb Sb Sb Ru Ru Sb Sb Sb Sb Ru Ru Sb Sb Sb Sb Ru Ru Sb Sb Sb Sb Ru Ru Sb Sb Sb Sb Ru Ru Sb Sb Sb Sb Ru Ru Sb Sb Sb Sb Ru Ru Sb Sb Sb Sb Ru Ru Sb Sb Sb Sb Ru Ru Sb Sb Sb Sb Ru Ru Sb Sb Sb Sb Ru Ru Sb Sb Sb Sb Ru Ru Sb Sb", "substrate_atoms": 88, "positions_from_the_learned_potential_A": [[-1.46, 9.68, 7.25], [-0.38, 3.82, 7.92], [-0.4, 7.75, 7.98], [3.95, 5.89, 7.41], [1.4, 7.71, 9.47], [-2.82, 9.8, 9.43], [2.81, 5.79, 9.5], [1.41, 3.87, 9.65], [-1.42, 13.75, 11.45], [-0.02, 7.84, 11.58], [-0.02, 3.8, 11.57], [-1.45, 9.91, 11.6], [1.41, 3.74, 13.47], [2.82, 5.83, 13.55], [-2.82, 9.84, 13.55], [1.41, 7.92, 13.64], [-1.41, 9.78, 15.47], [-0.0, 3.85, 15.56], [-0.0, 7.86, 15.56], [-1.41, 13.97, 15.64], [1.41, 7.8, 17.48], [-2.82, 9.9, 17.56], [2.82, 5.89, 17.56], [1.41, 3.97, 17.65], [-1.41, 13.85, 19.48], [0.0, 7.92, 19.57], [-0.0, 3.91, 19.57], [-1.41, 10.01, 19.65], [1.41, 3.85, 21.49], [2.82, 5.94, 21.57], [-2.82, 9.95, 21.57], [-4.23, 8.03, 21.66], [-1.43, 9.9, 23.45], [-0.12, 3.93, 23.47], [-0.04, 8.0, 23.48], [-1.34, 14.0, 23.64], [1.6, 7.96, 25.2], [-2.97, 9.97, 25.44], [2.75, 5.93, 25.44], [1.31, 4.05, 25.49], [3.76, 5.94, 27.56], [-5.03, 8.09, 28.3], [-0.09, 4.04, 27.4], [-1.13, 10.17, 27.15], [4.18, 9.68, 7.25], [-0.38, 11.84, 7.92], [5.23, 7.75, 7.98], [-1.68, 5.89, 7.41], [-4.23, 7.71, 9.47], [2.82, 9.8, 9.43], [-2.83, 5.79, 9.5], [1.41, 11.9, 9.65], [-1.42, 5.73, 11.45], [-0.02, 15.86, 11.58], [-0.02, 11.82, 11.57], [4.18, 9.91, 11.6], [1.41, 11.76, 13.47], [-2.82, 5.83, 13.55], [2.82, 9.84, 13.55], [-4.23, 7.92, 13.64], [4.23, 9.78, 15.47], [0.0, 11.88, 15.56], [-0.0, 15.89, 15.56], [-1.41, 5.95, 15.64], [-4.23, 7.8, 17.48], [2.82, 9.9, 17.56], [-2.82, 5.89, 17.56], [1.41, 11.99, 17.65], [-1.41, 5.83, 19.48], [-0.0, 15.94, 19.57], [-0.0, 11.93, 19.57], [4.23, 10.01, 19.65], [1.41, 11.87, 21.49], [-2.82, 5.94, 21.57], [2.82, 9.95, 21.57], [1.41, 8.03, 21.66], [4.14, 9.86, 23.63], [0.09, 11.92, 23.66], [-0.02, 15.99, 23.65], [-1.43, 6.08, 23.69], [-4.36, 7.87, 25.71], [3.03, 9.98, 26.05], [-2.85, 6.06, 25.63], [1.51, 12.1, 25.8], [-1.6, 5.85, 27.73], [-0.12, 7.86, 26.89], [-0.14, 12.31, 27.49], [-1.07, 2.07, 28.21], [-2.2, 9.43, 50.35], [1.28, 13.92, 49.28], [0.64, 11.48, 48.56], [-4.16, 10.05, 48.66], [-2.01, 11.58, 47.83], [-3.66, 8.41, 46.59], [1.5, 12.09, 46.19], [-2.07, 11.55, 44.94], [-2.77, 9.05, 44.18], [0.05, 13.06, 44.18], [0.28, 1.21, 43.42], [0.51, 11.38, 42.16], [-1.86, 9.71, 41.79], [0.25, 1.16, 40.53], [1.42, 12.04, 39.77], [-3.27, 10.7, 39.77], [-1.16, 12.21, 39.01], [-2.81, 9.01, 37.74], [0.45, 15.37, 37.38], [-1.2, 12.17, 36.11], [-1.9, 9.67, 35.35], [0.92, 13.68, 35.36], [1.15, 1.83, 34.59], [1.42, 12.04, 33.35], [-1.01, 10.45, 33.04], [1.03, 1.8, 31.66], [0.35, 15.31, 30.92], [-2.4, 11.35, 30.95], [-0.19, 12.74, 30.16], [-2.44, 9.48, 29.14], [1.56, 4.08, 50.35], [5.04, 8.57, 49.28], [-1.24, 14.15, 48.56], [-0.4, 4.7, 48.66], [1.74, 6.23, 47.83], [0.1, 3.07, 46.59], [-0.37, 14.76, 46.19], [1.69, 6.2, 44.94], [0.99, 3.71, 44.18], [3.8, 7.71, 44.18], [-1.6, 3.88, 43.42], [-1.37, 14.05, 42.16], [1.9, 4.36, 41.79], [-1.63, 3.83, 40.53], [-0.46, 14.71, 39.77], [0.48, 5.35, 39.77], [2.6, 6.86, 39.01], [0.95, 3.66, 37.74], [4.21, 10.02, 37.38], [2.56, 6.82, 36.11], [1.86, 4.33, 35.35], [4.67, 8.33, 35.36], [-0.72, 4.5, 34.59], [-0.48, 14.7, 33.34], [2.86, 4.94, 33.05], [-0.7, 4.37, 31.66], [4.03, 9.84, 30.71], [1.54, 5.74, 31.02], [3.5, 7.33, 30.3], [2.1, 4.44, 28.89], [-0.32, 6.76, 50.35], [3.16, 11.25, 49.28], [2.52, 8.8, 48.56], [-2.28, 7.38, 48.66], [-0.13, 8.91, 47.83], [-1.78, 5.74, 46.59], [3.38, 9.41, 46.19], [-0.19, 8.87, 44.94], [-0.89, 6.38, 44.18], [1.92, 10.39, 44.18], [-3.47, 6.55, 43.42], [2.39, 8.7, 42.16], [0.02, 7.04, 41.79], [-3.51, 6.51, 40.53], [3.3, 9.36, 39.77], [-1.4, 8.02, 39.77], [0.72, 9.54, 39.01], [-0.93, 6.34, 37.74], [2.33, 12.69, 37.38], [0.68, 9.49, 36.11], [-0.02, 7.0, 35.35], [2.8, 11.01, 35.36], [-2.6, 7.17, 34.59], [3.22, 9.29, 33.29], [0.81, 7.61, 32.86], [-2.69, 7.19, 31.73], [2.33, 12.65, 31.04], [-0.74, 8.93, 31.02], [1.48, 10.2, 30.4], [0.18, 7.17, 29.48]], "relaxed_positions_A": [[-1.46, 9.68, 7.25], [-0.38, 3.82, 7.92], [-0.4, 7.75, 7.98], [3.95, 5.89, 7.41], [1.4, 7.71, 9.47], [-2.82, 9.8, 9.43], [2.81, 5.79, 9.5], [1.41, 3.87, 9.65], [-1.42, 13.75, 11.45], [-0.02, 7.84, 11.58], [-0.02, 3.8, 11.57], [-1.45, 9.91, 11.6], [1.41, 3.74, 13.47], [2.82, 5.83, 13.55], [-2.82, 9.84, 13.55], [1.41, 7.92, 13.64], [-1.41, 9.78, 15.47], [0.0, 3.85, 15.56], [0.0, 7.86, 15.56], [-1.41, 13.97, 15.64], [1.41, 7.8, 17.48], [-2.82, 9.9, 17.56], [2.82, 5.89, 17.56], [1.41, 3.97, 17.65], [-1.41, 13.85, 19.48], [0.0, 7.92, 19.57], [0.0, 3.91, 19.57], [-1.41, 10.01, 19.65], [1.41, 3.85, 21.49], [2.82, 5.94, 21.57], [-2.82, 9.95, 21.57], [-4.23, 8.03, 21.66], [-1.43, 9.91, 23.45], [-0.11, 3.94, 23.47], [-0.04, 8.01, 23.48], [-1.34, 14.02, 23.66], [1.6, 7.98, 25.19], [-2.96, 9.96, 25.45], [2.74, 5.95, 25.45], [1.32, 4.05, 25.5], [3.7, 5.96, 27.61], [-4.98, 8.07, 28.34], [-0.1, 4.04, 27.39], [-1.12, 10.19, 27.16], [4.18, 9.68, 7.25], [-0.38, 11.84, 7.92], [5.23, 7.75, 7.98], [-1.68, 5.89, 7.41], [-4.23, 7.71, 9.47], [2.82, 9.8, 9.43], [-2.83, 5.79, 9.5], [1.41, 11.9, 9.65], [-1.42, 5.73, 11.45], [-0.02, 15.86, 11.58], [-0.02, 11.82, 11.57], [4.18, 9.91, 11.6], [1.41, 11.76, 13.47], [-2.82, 5.83, 13.55], [2.82, 9.84, 13.55], [-4.23, 7.92, 13.64], [4.23, 9.78, 15.47], [0.0, 11.88, 15.56], [0.0, 15.89, 15.56], [-1.41, 5.95, 15.64], [-4.23, 7.8, 17.48], [2.82, 9.9, 17.56], [-2.82, 5.89, 17.56], [1.41, 11.99, 17.65], [-1.41, 5.83, 19.48], [0.0, 15.94, 19.57], [0.0, 11.93, 19.57], [4.23, 10.01, 19.65], [1.41, 11.87, 21.49], [-2.82, 5.94, 21.57], [2.82, 9.95, 21.57], [1.41, 8.03, 21.66], [4.15, 9.87, 23.63], [0.1, 11.93, 23.66], [-0.01, 16.0, 23.66], [-1.43, 6.09, 23.69], [-4.35, 7.86, 25.72], [3.03, 9.99, 26.03], [-2.82, 6.07, 25.64], [1.51, 12.12, 25.81], [-1.6, 5.86, 27.74], [-0.11, 7.86, 26.89], [-0.14, 12.34, 27.53], [-1.08, 2.05, 28.19], [-2.19, 9.42, 50.39], [1.29, 13.91, 49.32], [0.65, 11.46, 48.6], [-4.15, 10.04, 48.69], [-2.0, 11.56, 47.87], [-3.65, 8.4, 46.62], [1.51, 12.07, 46.23], [-2.06, 11.53, 44.98], [-2.76, 9.04, 44.22], [0.05, 13.05, 44.22], [0.29, 1.19, 43.46], [0.52, 11.36, 42.2], [-1.85, 9.69, 41.83], [0.25, 1.14, 40.57], [1.43, 12.02, 39.81], [-3.27, 10.68, 39.81], [-1.15, 12.2, 39.04], [-2.8, 9.0, 37.78], [0.46, 15.35, 37.41], [-1.19, 12.15, 36.15], [-1.89, 9.66, 35.39], [0.92, 13.67, 35.39], [1.16, 1.81, 34.63], [1.41, 12.02, 33.4], [-1.03, 10.41, 33.07], [1.05, 1.78, 31.68], [0.39, 15.27, 30.96], [-2.39, 11.34, 30.99], [-0.18, 12.73, 30.21], [-2.43, 9.48, 29.15], [1.56, 4.07, 50.39], [5.04, 8.56, 49.32], [-1.23, 14.14, 48.6], [-0.4, 4.69, 48.69], [1.75, 6.22, 47.87], [0.11, 3.05, 46.62], [-0.37, 14.75, 46.23], [1.7, 6.18, 44.98], [0.99, 3.69, 44.22], [3.81, 7.7, 44.22], [-1.59, 3.86, 43.46], [-1.36, 14.04, 42.2], [1.9, 4.35, 41.83], [-1.62, 3.82, 40.57], [-0.45, 14.7, 39.81], [0.49, 5.34, 39.81], [2.6, 6.85, 39.04], [0.95, 3.65, 37.78], [4.22, 10.0, 37.41], [2.57, 6.8, 36.15], [1.86, 4.31, 35.39], [4.68, 8.32, 35.39], [-0.72, 4.49, 34.63], [-0.46, 14.68, 33.38], [2.85, 4.94, 33.08], [-0.72, 4.38, 31.67], [4.01, 9.86, 30.76], [1.53, 5.73, 31.07], [3.51, 7.31, 30.35], [2.07, 4.44, 28.93], [-0.31, 6.74, 50.39], [3.17, 11.23, 49.32], [2.53, 8.79, 48.6], [-2.27, 7.36, 48.69], [-0.13, 8.89, 47.87], [-1.77, 5.72, 46.62], [3.39, 9.4, 46.23], [-0.18, 8.86, 44.98], [-0.89, 6.36, 44.22], [1.93, 10.37, 44.22], [-3.47, 6.54, 43.46], [2.4, 8.69, 42.2], [0.03, 7.02, 41.83], [-3.5, 6.49, 40.57], [3.31, 9.35, 39.81], [-1.39, 8.01, 39.81], [0.73, 9.52, 39.04], [-0.92, 6.32, 37.78], [2.34, 12.68, 37.41], [0.69, 9.48, 36.15], [-0.01, 6.98, 35.39], [2.8, 10.99, 35.39], [-2.6, 7.16, 34.63], [3.22, 9.27, 33.34], [0.8, 7.58, 32.9], [-2.66, 7.15, 31.74], [2.32, 12.64, 31.09], [-0.73, 8.91, 31.04], [1.48, 10.19, 30.52], [0.25, 7.2, 29.47]], "largest_force_eV_per_A": 0.037}, "notes_on_the_results": {"warnings": ["Alone, the slab of RuSb₂ has states deep in its gap, as a face that isn't fully reconstructed does. Its bare levels, the dipole and the work may therefore be far from a real surface's, and so may the line-up where the crystals hardly bond.", "The joined cell has next to no gap in r²SCAN, so the offsets depend on how the states there are filled."]}, "run_times": ["structure search with the learned potential PET-MAD and D3 (178 atoms): 404 s on 16 vCPUs (AMD EPYC).", "r²SCAN+rVV10 potentials and edges of a bulk crystal in our DFT code, 2 runs (4 to 6 atoms): 5 s each on 16 vCPUs (AMD EPYC).", "HSE06 band edges of a bulk crystal in our DFT code, 2 runs (4 to 6 atoms): 8 to 38 s each on 16 vCPUs (AMD EPYC, Intel Xeon).", "r²SCAN+rVV10 relaxation of a slab in our DFT code, 3 runs (88 to 178 atoms): 107 to 1,652 s each on 16 vCPUs (AMD EPYC).", "r²SCAN+rVV10 single point of a slab in our DFT code, 3 runs (88 to 178 atoms): 24 to 191 s each on 16 vCPUs (AMD EPYC)."]}